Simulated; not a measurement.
{"formula": "CaSi6N8", "space_group": "Imm2", "property": "Bader charges", "method": {"name": "r²SCAN, with Bader's analysis of the density", "program": "our DFT code", "known_error": "In our tests on over 100 crystals, our DFT code's and VASP's mean charges of an element differed by 0.01 e in the median, and by about 0.3 e at most, in perchlorates, where our DFT code's match a calculation with all the electrons."}, "notes": ["Sites are numbered by element in the order of the structure's list, and are given only where an element's atoms differ by 0.05 e or more.", "A Bader charge is not an oxidation state: in a salt it's usually smaller, and in an alloy it also counts how the atoms share the space.", "Our own script averages the atoms' charges, and gives any maximum of the density on a bond between two like atoms of a non-metal or metalloid to those atoms.", "The remaining notes are on the crystal's structure and ground state.", "The gap in r²SCAN is typically 20 to 30% too narrow, by our tests."], "structure": {"cell": {"a": 7.905, "b": 9.228, "c": 4.811}, "sites": [["Ca", "2a", 0, 0, 0], ["Si", "4d", 0, 0.3723, 0.4397], ["Si", "8e", 0.2025, 0.3386, 0.9307], ["N", "4c", 0.2112, 0, 0.3553], ["N", "4d", 0, 0.3154, 0.7854], ["N", "8e", 0.1803, 0.3016, 0.2839]], "relaxed_in": "r²SCAN", "starting_structure": "a guess, made by putting other elements into another crystal's structure, and relaxing or resizing it with learned potentials"}, "values": {"mean_charges_e": {"Ca": 1.64, "Si": 2.93, "N": -2.4}, "charges_of_unlike_sites_e": {"Si1": 2.38, "Si2": 3.2, "N1": -2.33, "N2": -2.41, "N3": -2.43}, "mean_basin_volumes_Å3": {"Ca": 14.9, "Si": 4.4, "N": 16.8}}, "ground_state": {"method": "r²SCAN", "program": "our DFT code", "energy_above_hull_meV_per_atom": 43, "magnetic_order": "none"}, "run_times": {"this_property": ["Our DFT code, r²SCAN single point with Bader charges (15 atoms, 256 k-points): 26 s on 4 vCPUs (AMD EPYC)."]}}